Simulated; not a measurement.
{"property": "nucleation of a metal on a surface: a small cluster, flat against heaped", "metal": "Cu", "atoms": 5, "substrate": "Si(111), with one CH₃ on each top Si atom", "series": ["Cu clusters on Si(111), with one CH₃ on each top Si atom, by the number of atoms", "Clusters of 5 atoms on Si(111), with one CH₃ on each top Si atom, by the metal", "Clusters of 5 Cu atoms, by the substrate"], "slab": "The slab was cut from the bulk crystal, with 3 bilayers and an H-capped back. The lowest bilayer and its H are held. Its cell has 99 atoms. A cluster on top may be only metastable, and bindings can't be compared between metals here.", "method": "Plane-wave PAW DFT, with a dipole correction, a 2×2 k-mesh and 0.03 eV of Gaussian smearing, from which the energies are extrapolated to none. r²SCAN+rVV10 (cutoff 510 eV) chose the structures. PBEsol (510 eV) and rev-vdW-DF2 (510 eV) relaxed those again wherever they give a value, with no wider search. All are on r²SCAN+rVV10's lattice. In the DFT code each final energy had a search for lower electronic states with collinear spins, which doesn't try every magnetic order. There is no spin–orbit, zero-point or thermal term, and no vibrations were calculated. The free atom is in each method's lowest state, which needn't be the real atom's.", "search": "The learned potentials PET-MAD-S v1.6.0 and PET-OMat-S v1.0.0 (with D3) and a third one relaxed 566 random, grown and altered starts, some of them as deep as the lone adatom, and any that split or came within 4.3 Å of its periodic image was dropped. r²SCAN+rVV10 at 450 eV on a 1×1 k-mesh shifted off Γ began to relax 27 of their low structures, and went on with 18, of which 7 had the full settings. A potential also chose some of the relaxations' steps, but every structure here ends on DFT's own forces (at most 0.06 eV/Å, or 0.08 in the other relaxed methods). The heaped cluster was relaxed from a structure that another search had found.", "definitions": "A cluster is heaped if an atom sits on top of others, or stands over 1.2 Å above one and clearly further from the slab, so an upright one counts. Any other is called flat, and can be tilted, puckered or even three-dimensional. Either may be a saddle. One under which a bond of the slab has parted counts apart, as reacted. Reactions, alloying and defects weren't searched for. But for their difference, the energies are of the lower of flat and heaped, and a positive binding is a gain.", "known_errors": "This method missed our own marks against measurements. In r²SCAN+rVV10, dimers' binding on metals had a median error of 47% (0.09 eV; always guessing the measured median gives 34%), too strong in 6 of 14, with the right sign in 10 of 11 changes over 0.1 eV. Lone atoms' binding, nearly all on metals, had a median error of 26% (0.53 eV; always guessing the measured median gives 15%), too strong in 21 of 26, with the right sign in 48 of 62 changes over 0.1 eV. Whether the flat cluster of six is the lower gave the observed wetting in 50 of 59 pairs, and wrongly said 'wets' in 9 and 'does not wet' in 0, while guessing that metals alone are wetted gets 50. No nitride, silica or passivated face was among these. A search of twice the effort from another seed, on 25 random pairs of this sort, ended over 0.1 eV lower for 8 of 129 structures and as much higher for 1 (by at most 1.2 eV, or 11% of that one's binding against free atoms). It found 6 forms that the first hadn't, and missed 3. With a denser mesh (and a metal one layer thicker) or a wider sheet, the binding per atom of 12 clusters of four against free atoms moved by at most 0.09 eV (2%). Heaped less flat moved by at most 0.11 eV (10% of its mean size), but for one case whose new search missed the lowest heap, by 2.0 eV.", "doubts": ["Some of these results are doubtful; see the notes after them."], "energies_eV": {"binding per atom, against lone adatoms": {"r²SCAN+rVV10": 0.14, "PBEsol": 0.09}, "energy per atom over the bulk metal": {"r²SCAN+rVV10": 1.74, "PBEsol": 1.36}, "binding per atom, against free atoms": {"r²SCAN+rVV10": 2.4, "PBEsol": 2.71}, "binding against two clusters, of 3 and 2 atoms": {"r²SCAN+rVV10": 0.35, "PBEsol": 0.18}}, "agreement_on_the_sign": {"binding per atom, against lone adatoms": "all 2 methods agree"}, "changes_of_form": ["In PBEsol the flat cluster became heaped.", "In rev-vdW-DF2 the heaped cluster reacted with the surface.", "Of the flat structures that r²SCAN+rVV10 followed, 8 became heaped and 3 reacted with the surface. So the one that is given may be barely stable, or a saddle."], "reacted_over_the_lowest_intact_in_r²SCAN+rVV10_eV": -2.69, "structures_in_r²SCAN+rVV10": {"surface_cell_ang": [[11.53, 0.0], [-5.77, 9.99]], "flat": {"shape": "planar", "raised_atoms": 0, "distances_between_neighbours_ang": [2.3, 2.31, 2.31, 2.32, 2.33, 2.34, 2.35], "each_atom's_nearest_in_the_slab_ang": ["H 2.49, H 2.73, H 2.80", "H 2.36", "H 2.47, H 2.56, H 2.61", "H 2.85, H 2.94, H 3.09, C 3.18", "H 2.54"], "heights_over_the_clean_slab's_highest_atom_but_H_ang": [2.69, 2.72, 2.52, 3.1, 2.84], "largest_move_of_a_slab_atom_but_H_ang": 0.07, "bader_charge_e": 0.07, "atoms'_Hirshfeld_moments_muB": [0.2, 0.2, 0.1, 0.2, 0.1], "moment_of_the_cell_muB": 1.0, "highest_filled_and_lowest_empty_level_on_the_mesh_from_the_vacuum_eV": [-4.53, -3.83], "binding_within_the_cluster_lifted_off_and_frozen_eV": 9.28, "binding_of_that_frozen_cluster_to_the_slab_eV": 0.8, "distance_to_its_periodic_image_ang": 7.0, "atoms_from_its_middle_ang": ["Cu 1.63 0.43 -0.08", "Cu 0.48 -1.62 -0.05", "Cu -1.83 -1.55 -0.25", "Cu -0.68 0.36 0.32", "Cu 0.40 2.38 0.07"], "nearest_slab_atoms_ang": ["H 0.62 -1.79 -2.40", "H -1.78 -2.79 -2.39", "H 2.34 -0.20 -2.38", "H 0.45 3.10 -2.37", "H -3.22 -1.76 -2.39", "H -1.55 -0.16 -2.44", "H 2.54 1.56 -2.39", "H 0.09 0.49 -2.42", "C -2.80 -2.70 -2.76", "C 1.04 -2.73 -2.79", "C 2.95 0.62 -2.77", "H 0.43 -3.54 -2.40", "H 2.05 -2.83 -2.39", "H -1.29 1.59 -2.45", "C -0.91 0.64 -2.84", "H 3.96 0.51 -2.37", "H -3.40 -3.52 -2.35", "C 1.04 3.94 -2.76", "H 2.05 3.85 -2.37"]}, "heaped": {"shape": "three-dimensional", "raised_atoms": 1, "distances_between_neighbours_ang": [2.53, 2.55, 2.66, 3.16], "each_atom's_nearest_in_the_slab_ang": ["Si 2.31, Si 2.35, Si 2.36, Si 2.39, Si 2.46, Si 2.49", "Si 2.27, Si 2.33, Si 2.36, Si 2.40, Si 2.41, Si 2.45", "Si 2.37, Si 2.38, Si 2.45, Si 2.45, Si 2.46, Si 2.59", "Si 2.26, Si 2.35, Si 2.36, Si 2.44, Si 2.49, Si 2.52", "Si 2.33, Si 2.34, Si 2.36, Si 2.46, Si 2.47, Si 2.55"], "heights_over_the_clean_slab's_highest_atom_but_H_ang": [-3.08, -5.05, -3.47, -4.54, -3.52], "largest_move_of_a_slab_atom_but_H_ang": 0.9, "atoms'_Hirshfeld_moments_muB": [0.0, 0.0, 0.0, 0.0, 0.0], "moment_of_the_cell_muB": 0.0, "work_function_eV": 2.88, "binding_within_the_cluster_lifted_off_and_frozen_eV": 5.69, "binding_of_that_frozen_cluster_to_the_slab_eV": 6.31, "distance_to_its_periodic_image_ang": 6.3, "atoms_from_its_middle_ang": ["Cu 0.76 -2.51 0.85", "Cu -1.00 -2.11 -1.12", "Cu -1.46 0.58 0.46", "Cu 0.85 0.86 -0.60", "Cu 0.85 3.18 0.41"], "nearest_slab_atoms_ang": ["Si 1.13 -1.32 -1.16", "Si 0.77 -0.28 1.45", "Si -1.14 -4.44 -1.09", "Si -1.15 2.70 1.50", "Si 2.87 2.63 1.47", "Si -1.11 -1.80 2.09", "Si -3.02 -0.90 -1.07", "Si -0.99 0.15 -1.91", "Si 0.89 3.62 -1.91", "Si -3.12 -0.87 1.31", "Si 2.65 -1.76 2.09", "Si -3.02 -3.18 -1.89", "Si 2.80 0.19 -1.90", "Si -1.03 2.48 -1.02", "Si 0.85 -3.45 -2.00", "Si -3.08 1.40 2.11", "Si -1.07 -4.10 1.26", "Si 2.75 2.41 -0.98", "Si 2.69 -4.03 1.25", "Si 0.86 1.76 2.53", "Si 0.82 5.84 1.29", "Si 0.83 -5.24 2.03", "Si 0.80 5.81 -1.07", "Si 2.79 4.87 2.15", "Si -1.17 4.94 2.16", "Si 2.81 -4.31 -1.08"]}, "reacted": {"shape": "three-dimensional", "distances_between_neighbours_ang": [2.41, 2.45, 2.49, 2.5, 2.51, 2.51, 2.55, 2.56, 2.99], "each_atom's_nearest_in_the_slab_ang": ["Si 2.21, Si 2.32, Si 2.33", "Si 2.40, Si 2.54, Si 2.55", "Si 2.43, Si 2.46, Si 2.48, Si 2.52, Si 2.62, Si 2.72", "Si 2.44, Si 2.47, Si 2.50, Si 2.50, H 2.64, Si 2.68", "Si 2.31, Si 2.38, Si 2.47, Si 2.50"], "heights_over_the_clean_slab's_highest_atom_but_H_ang": [-1.5, -3.56, -1.64, -1.59, -2.77], "slab_bonds_parted": {"Si–Si": 3}, "largest_move_of_a_slab_atom_but_H_ang": 2.36, "bader_charge_e": 0.01, "atoms'_Hirshfeld_moments_muB": [0.0, 0.0, 0.0, 0.0, 0.0], "moment_of_the_cell_muB": 0.0, "work_function_eV": 3.7, "distance_to_its_periodic_image_ang": 8.5, "atoms_from_its_middle_ang": ["Cu 1.52 -0.89 0.71", "Cu 0.45 -0.26 -1.35", "Cu 0.56 1.42 0.57", "Cu -0.91 -1.18 0.62", "Cu -1.62 0.90 -0.55"], "nearest_slab_atoms_ang": ["Si 0.41 -0.14 2.47", "Si -1.21 0.67 -2.82", "Si 2.66 0.70 -0.53", "Si 0.69 -2.66 -0.54", "Si -1.56 0.91 1.83", "Si -1.22 3.08 0.61", "Si -3.27 -0.54 0.60", "Si 2.72 2.88 0.34", "H -1.05 -2.87 2.64", "H 3.37 -0.34 2.55", "Si -1.16 -3.83 0.32", "H 1.71 -2.91 2.52", "Si 0.75 3.95 -0.44", "Si -3.08 -2.68 -0.45", "Si 2.67 0.65 -2.87", "Si 0.73 -2.69 -2.88", "H 1.87 2.85 2.71", "Si 0.72 1.75 -3.63", "Si 2.61 -3.72 0.35", "Si 4.53 -0.46 0.35", "Si -1.18 -1.55 -3.64", "C -1.10 -3.88 2.22", "C 2.85 2.83 2.24", "H -3.16 -1.32 2.98", "C 2.47 -3.64 2.25", "C 4.42 -0.47 2.26", "H -0.49 3.45 2.98"]}}, "lone_adatom": {"binding_against_the_free_atom_eV": {"r²SCAN+rVV10": 2.26, "PBEsol": 2.62, "rev-vdW-DF2": 1.73}, "in_r²SCAN+rVV10": {"each_atom's_nearest_in_the_slab_ang": ["Si 2.39, Si 2.39, Si 2.39, Si 2.49, Si 2.63, Si 2.63"], "heights_over_the_clean_slab's_highest_atom_but_H_ang": [-3.34], "largest_move_of_a_slab_atom_but_H_ang": 0.08, "bader_charge_e": 0.06, "atoms'_Hirshfeld_moments_muB": [0.0], "moment_of_the_cell_muB": 0.1, "work_function_eV": 2.85}}, "free_atom's_unpaired_electrons": {"r²SCAN+rVV10": 1.0, "PBEsol": 1.0, "rev-vdW-DF2": 1.0, "HSE06+D3(BJ)": 1.0}, "bulk_metal_cohesive_energy_eV": {"r²SCAN+rVV10": 4.14, "PBEsol": 4.08, "rev-vdW-DF2": 3.6}, "clean_slab_in_r²SCAN+rVV10": {"band_edges_from_the_vacuum_on_a_3x3_mesh_through_Gamma_eV": [-3.96, -2.72]}, "other_runs": "Those of the lone adatom, the clean slab and the other references are in this pair's record of two atoms, and each smaller cluster's in its own.", "notes_on_the_results": {"doubts": ["The lone adatom lies 3.3 Å below the slab's highest atom but H, and so in the surface or a hollow of it.", "Under the heaped cluster, a slab atom over 4.5 Å away moved by 0.5 Å, so its energy may include a change of the surface itself.", "An atom of the heaped cluster lies 5.0 Å below the slab's highest atom but H, and so in the surface or a hollow of it.", "The cluster that the energies use lies wholly beneath the slab's top layer, so they say nothing of how the metal binds to this surface or wets it.", "The flat cluster rests on top of the surface's caps, 7.6 Å higher than the foot of the heaped one, which reaches between them, so heaped less flat isn't a preference of shape. Starts at the lone adatom's depth left no lower intact flat one, though a flat one between them may have been missed.", "The lowest cluster of 4 lies at another depth than this size's, by over 1.5 Å. So a binding that counts from such a one includes a change of place, and can be large and of either sign.", "With 4 Cu, a heaped structure that was about 1.1 eV lower on the rough settings didn't keep that form as it was relaxed further. So the heaped one that is left lies high, and the energies that would rest on it are left out.", "With 5 Cu, a flat structure that was about 0.6 eV lower on the rough settings didn't keep that form as it was relaxed further. So the flat one that is left lies high, and the energies that would rest on it are left out.", "With 3, 4 and 5 Cu a reacted structure lies lower in r²SCAN+rVV10, so the intact ones that the energies use are only metastable.", "The program questioned the state or energy of the flat cluster in r²SCAN+rVV10 (unconfirmed_state)."]}, "run_times": ["relaxations with a learned potential, and not DFT, 5 runs (104 atoms): 1 to 15 s each on one shared H100.", "search for a cluster's structures on the learned potential PET-MAD-S v1.6.0 (104 atoms): 661 s on 8 vCPUs (AMD EPYC).", "search for a cluster's structures on the learned potential PET-OMat-S v1.0.0 (104 atoms): 991 s on 8 vCPUs (AMD EPYC).", "r²SCAN+rVV10 points of a first look at a cluster, in the DFT code, 5 runs (104 atoms): 74 to 144 s each on 8 vCPUs (AMD EPYC, Intel Xeon).", "r²SCAN+rVV10 points of a first look at a cluster (first steps chosen on PET-MAD-S v1.6.0, corrected to them), in the DFT code, 8 runs (104 atoms): 103 to 173 s each on 8 vCPUs (AMD EPYC, Intel Xeon).", "r²SCAN+rVV10 points of a first look at a cluster (first steps chosen on PET-OMat-S v1.0.0, corrected to them), in the DFT code, 10 runs (104 atoms): 67 to 213 s each on 8 vCPUs (AMD EPYC, Intel Xeon).", "r²SCAN+rVV10 points that relax a cluster (first steps chosen on PET-MAD-S v1.6.0, corrected to them), in the DFT code, 4 runs (104 atoms): 67 to 987 s each on 8 vCPUs (AMD EPYC, Intel Xeon).", "r²SCAN+rVV10 points that relax a cluster, in the DFT code, 3 runs (104 atoms): 62 to 98 s each on 8 vCPUs (AMD EPYC, Intel Xeon).", "r²SCAN+rVV10 points that relax a cluster (first steps chosen on PET-OMat-S v1.0.0, corrected to them), in the DFT code, 8 runs (104 atoms): 49 to 999 s each on 8 vCPUs (AMD EPYC, Intel Xeon).", "r²SCAN+rVV10 points that relax a cluster, with the search for lower states (first steps chosen on PET-MAD-S v1.6.0, corrected to them), in the DFT code, 2 runs (104 atoms): 274 to 467 s each on 16 vCPUs (AMD EPYC).", "r²SCAN+rVV10 points that relax a cluster, with the search for lower states, in the DFT code, 2 runs (104 atoms): 676 to 868 s each on 16 vCPUs (AMD EPYC).", "r²SCAN+rVV10 points that relax a cluster, with the search for lower states (first steps chosen on PET-OMat-S v1.0.0, corrected to them), in the DFT code, 3 runs (104 atoms): 179 to 857 s each on 16 vCPUs (AMD EPYC).", "search for a cluster's structures at the lone adatom's depth, on the learned potential PET-MAD-S v1.6.0, 2 runs (104 atoms): 214 to 272 s each on 16 vCPUs (AMD EPYC, Intel Xeon).", "search for a cluster's structures at the lone adatom's depth, on the learned potential PET-OMat-S v1.0.0, 2 runs (104 atoms): 257 to 280 s each on 16 vCPUs (AMD EPYC).", "r²SCAN+rVV10 points of a first look at a cluster (first steps chosen on PET-MAD-S v1.6.0, corrected to them), in the DFT code, 3 runs (104 atoms): 19 to 27 s each on one H100.", "r²SCAN+rVV10 points of a first look at a cluster (first steps chosen on PET-OMat-S v1.0.0, corrected to them), in the DFT code (104 atoms): 20 s on one H100.", "r²SCAN+rVV10 points that relax a cluster (first steps chosen on PET-MAD-S v1.6.0, corrected to them), in the DFT code, 2 runs (104 atoms): 24 to 48 s each on one H100.", "r²SCAN+rVV10 points that relax a cluster (first steps chosen on PET-OMat-S v1.0.0, corrected to them), in the DFT code (104 atoms): 17 s on one H100.", "PBEsol points that relax a cluster, with the search for lower states (first steps chosen on PET-OMat-S v1.0.0, corrected to them), in the DFT code, 2 runs (104 atoms): 359 to 868 s each on 16 vCPUs (Intel Xeon).", "rev-vdW-DF2 points that relax a cluster, with the search for lower states (first steps chosen on PET-OMat-S v1.0.0, corrected to them), in the DFT code, 2 runs (104 atoms): 233 to 965 s each on 16 vCPUs (AMD EPYC, Intel Xeon).", "r²SCAN+rVV10 single points of a cluster lifted off its slab, with the search for lower states, in the DFT code, 2 runs (5 atoms): 150 to 201 s each on 8 vCPUs (Intel Xeon).", "r²SCAN+rVV10 points that relax a cluster, with the search for lower states, in the DFT code, 2 runs (104 atoms): 83 to 84 s each on one H100.", "PBEsol points that relax a cluster, with the search for lower states, in the DFT code (104 atoms): 32 s on one H100.", "rev-vdW-DF2 points that relax a cluster, with the search for lower states, in the DFT code (104 atoms): 27 s on one H100.", "r²SCAN+rVV10 single points of a cluster lifted off its slab, with the search for lower states, in the DFT code (5 atoms): 12 s on one H100."]}